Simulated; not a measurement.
{"formula": "CsPoF6", "space_group": "R-3m", "property": "orbital make-up of the electronic states", "method": {"name": "r²SCAN, with Löwdin's projections of the states", "program": "our DFT code", "known_error": "In our tests on 61 crystals, our DFT code and VASP agreed within 0.05 eV on a centre and 1 point on a share nine times in ten, but another choice of orbitals often changes a share by 10 to 60% of itself, and typically moves a centre by 0.1 eV, or by 0.3 for an early metal's d and 0.7 for a metal's p."}, "notes": ["Our DFT code projects the states on free atoms' orbitals, made orthogonal by Löwdin's method, and our own script averages over energy, so counts and shares are approximate.", "A shell's centre is the mean energy of the middle 80% of its filled states, over all its element's atoms, and its marks are the means around their 10% and 90% points. Its count includes its share of the bonds, so a formally empty shell has one too.", "What a shell has below the lowest energy that is counted, as in the 2s bands of N, O and F, is left out, so its count can be short.", "Energies are from the valence-band top, and states are counted down to −12 eV, or −17 for Cs 5p. A shell may have gaps between its marks, so its centre is a mean and needn't be a level. Weight in a distant band can pull a mark far out, and the centre too.", "The shares of the highest filled and the lowest empty state are means over any states that are degenerate with them. Those within 0.3 eV can differ, since a flatter band nearby can outweigh that state.", "The rest of the states lies in shells that aren't named, such as most elements' outer s, or in no orbital, as between the atoms. Most metals' empty p shells aren't projected on, so their neighbours' counts and shares take in part of that weight.", "The empty d shell of Cs isn't projected on, so the other atoms' shares take in part of that weight.", "These states are calculated without spin–orbit coupling, which would split Cs 5p and Po 6p.", "The remaining notes are on the crystal's structure and ground state.", "Nearly all the compounds of Po from which the hull is built are copies of like elements' compounds, so a missing competing phase is likelier than usual.", "r²SCAN can choose the wrong magnetic order, or give one to a crystal that really has none."], "caution": "The crystal's structure or ground state is in some doubt; see the notes after the results.", "values": {"filled_shells": {"Cs 5p": {"electrons_per_atom": 6.0, "centre_eV": -5.14, "lower_mark_eV": -5.7, "upper_mark_eV": -3.8}, "Po 6p": {"electrons_per_atom": 1.2, "centre_eV": -5.2, "lower_mark_eV": -5.8, "upper_mark_eV": -4.5}, "F 2p": {"electrons_per_atom": 5.6, "centre_eV": -2.98, "lower_mark_eV": -5.2, "upper_mark_eV": -2.2}}, "shares_within_0.3_eV_of_the_valence_band_top_percent": {"F 2p": 71, "the rest": 29}, "shares_within_0.3_eV_of_the_conduction_band_bottom_percent": {"F 2p": 72, "the rest": 28}, "shares_of_the_highest_filled_state_percent": {"F 2p": 71, "the rest": 29}, "shares_of_the_lowest_empty_state_percent": {"F 2p": 71, "the rest": 29}}, "structure": {"cell": {"a": 8.229, "c": 8.28}, "sites": [["Cs", "3a", 0, 0, 0], ["Po", "3b", 0, 0, 0.5], ["F", "18h", 0.1154, 0.8846, 0.6482]], "relaxed_in": "r²SCAN", "starting_structure": "a guess, made by putting other elements into another crystal's structure, with its cell estimated from like compounds, by learned potentials and a fit to DFT's volumes"}, "ground_state": {"method": "r²SCAN", "program": "our DFT code", "energy_above_hull_meV_per_atom": 0, "magnetic_order": "antiferromagnetic"}, "notes_on_the_results": {"notes": ["The highest energy at which Cs 5p holds most of the states is −4.49 eV, and the next band begins 0.95 eV above that.", "The remaining notes are on the crystal's structure and ground state.", "Each spin is spread over several atoms or lies between them. The spin density's absolute value adds up to 1.12 μB per formula unit, and the moments within atomic spheres, without their signs, to 0.92. The state that counts as parallel spins has a net moment of 1.00 μB per formula unit.", "The ground state's band edges weren't searched for again with spin–orbit coupling, so its gap with that may be too wide.", "Where a spin is spread over several atoms, as here, the gap in r²SCAN was typically about half of HSE06's in our tests."]}, "run_times": {"this_property": ["Our DFT code, r²SCAN single point with density of states (32 atoms, 5×5×5 k-mesh, 9×9×9 k-mesh for the density of states, spin-polarised): 3.3 min on 16 vCPUs (Intel Xeon)."]}}